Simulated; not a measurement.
{"formula": "Pd2AgAu", "space_group": "Imma", "property": "orbital make-up of the electronic states", "method": {"name": "r²SCAN, with Löwdin's projections of the states", "program": "our DFT code", "known_error": "In our tests on 61 crystals, our DFT code and VASP agreed within 0.05 eV on a centre and 1 point on a share nine times in ten, but another choice of orbitals often changes a share by 10 to 60% of itself, and typically moves a centre by 0.1 eV, or by 0.3 for an early metal's d and 0.7 for a metal's p."}, "notes": ["Our DFT code projects the states on free atoms' orbitals, made orthogonal by Löwdin's method, and our own script averages over energy, so counts and shares are approximate.", "A shell's centre is the mean energy of the middle 80% of its filled states, over all its element's atoms, and its marks are the means around their 10% and 90% points. Its count includes its share of the bonds, so a formally empty shell has one too.", "Energies are from the Fermi level, and states are counted down to −12 eV. A shell may have gaps between its marks, so its centre is a mean and needn't be a level. Weight in a distant band can pull a mark far out, and the centre too.", "Densities of states are of both spins, and are converged to about 5%, except beside narrow peaks and in dips. Those at the Fermi level are averaged over about 0.1 eV, so beside a steep edge they take in its tail.", "The rest of the states lies in shells that aren't named, such as most elements' outer s, or in no orbital, as between the atoms. Most metals' empty p shells aren't projected on, so their neighbours' counts and shares take in part of that weight.", "These states are calculated without spin–orbit coupling, which would split Au 5d."], "caution": "The crystal's structure or ground state is in some doubt; see the notes after the results.", "values": {"filled_shells": {"Pd 4d": {"electrons_per_atom": 9.4, "centre_eV": -2.06, "lower_mark_eV": -4.6, "upper_mark_eV": -0.6}, "Ag 4d": {"electrons_per_atom": 9.9, "centre_eV": -4.27, "lower_mark_eV": -5.7, "upper_mark_eV": -2.1}, "Au 5d": {"electrons_per_atom": 9.7, "centre_eV": -4.0, "lower_mark_eV": -5.5, "upper_mark_eV": -1.5}}, "states_at_the_fermi_level_per_eV_per_atom": 0.48, "mean_states_per_eV_per_atom_in_ranges_from_the_fermi_level": {"−1.5 to 0 eV": 1.58, "−0.3 to 0 eV": 0.77, "0 to 0.3 eV": 0.35, "0 to 1.5 eV": 0.29}, "shares_at_the_fermi_level_percent": {"Pd 4d": 72, "Au 5d": 6, "Ag 4d": 2, "the rest": 20}, "states_at_the_fermi_level_per_eV_per_atom_of_its_element": {"Pd 4d": 0.69, "Ag 4d": 0.037, "Au 5d": 0.11}}, "structure": {"cell": {"a": 5.639, "b": 8.059, "c": 5.655}, "sites": [["Pd", "4a", 0, 0, 0], ["Pd", "4c", 0.25, 0.25, 0.25], ["Ag", "4d", 0.25, 0.25, 0.75], ["Au", "4b", 0, 0, 0.5]], "relaxed_in": "r²SCAN", "starting_structure": "a guess, made by putting other elements into another crystal's structure, and relaxing or resizing it with learned potentials"}, "ground_state": {"method": "r²SCAN", "program": "our DFT code", "energy_above_hull_meV_per_atom": 0, "magnetic_order": "none"}, "notes_on_the_results": {"notes": ["Within 1.5 eV of the Fermi level the density of states, per eV and atom and averaged over about 0.1 eV, is highest (2.16) at −1.40 eV. Within 1.5 eV of the Fermi level it is lowest (0.20) at the upper end of that range.", "The remaining notes are on the crystal's structure and ground state.", "Learned potentials relaxed some other structures of this formula and put them higher, and DFT didn't calculate them, so one may still be lower."]}, "run_times": {"this_property": ["Our DFT code, r²SCAN single point with density of states (8 atoms, 9×9×9 k-mesh, 16×16×16 k-mesh for the density of states): 32 s on 16 vCPUs (AMD EPYC)."]}}